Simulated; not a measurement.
{"formula": "ScTa2Ru5B2", "space_group": "Cmmm", "property": "orbital make-up of the electronic states", "method": {"name": "r²SCAN, with Löwdin's projections of the states", "program": "our DFT code", "known_error": "In our tests on 61 crystals, our DFT code and VASP agreed within 0.05 eV on a centre and 1 point on a share nine times in ten, but another choice of orbitals often changes a share by 10 to 60% of itself, and typically moves a centre by 0.1 eV, or by 0.3 for an early metal's d and 0.7 for a metal's p."}, "notes": ["Our DFT code projects the states on free atoms' orbitals, made orthogonal by Löwdin's method, and our own script averages over energy, so counts and shares are approximate.", "A shell's centre is the mean energy of the middle 80% of its filled states, over all its element's atoms, and its marks are the means around their 10% and 90% points. Its count includes its share of the bonds, so a formally empty shell has one too.", "Energies are from the Fermi level, and states are counted down to −12 eV, or −17 for Sc 3d, Ta 5d and B 2p. A shell may have gaps between its marks, so its centre is a mean and needn't be a level. Weight in a distant band can pull a mark far out, and the centre too.", "Densities of states are of both spins, and are converged to about 5%, except beside narrow peaks and in dips. Those at the Fermi level are averaged over about 0.1 eV, so beside a steep edge they take in its tail.", "The rest of the states lies in shells that aren't named, such as most elements' outer s, or in no orbital, as between the atoms. Most metals' empty p shells aren't projected on, so their neighbours' counts and shares take in part of that weight.", "The d shell of Sc is wide enough to take in part of the neighbours' states, so its weight in the filled states and at the Fermi level can be too high.", "These states are calculated without spin–orbit coupling, which would split Ta 5d."], "values": {"filled_shells": {"Sc 3d": {"electrons_per_atom": 1.8, "centre_eV": -2.02, "lower_mark_eV": -4.9, "upper_mark_eV": -0.4}, "Ta 5d": {"electrons_per_atom": 3.7, "centre_eV": -2.97, "lower_mark_eV": -5.2, "upper_mark_eV": -0.9}, "Ru 4d": {"electrons_per_atom": 7.3, "centre_eV": -2.77, "lower_mark_eV": -5.3, "upper_mark_eV": -0.8}, "B 2p": {"electrons_per_atom": 2.5, "centre_eV": -4.12, "lower_mark_eV": -6.1, "upper_mark_eV": -1.2}}, "states_at_the_fermi_level_per_eV_per_atom": 0.35, "mean_states_per_eV_per_atom_in_ranges_from_the_fermi_level": {"−1.5 to 0 eV": 0.89, "−0.3 to 0 eV": 0.53, "0 to 0.3 eV": 0.25, "0 to 1.5 eV": 0.3}, "shares_at_the_fermi_level_percent": {"Ru 4d": 50, "Ta 5d": 17, "Sc 3d": 8, "B 2p": 8, "the rest": 16}, "states_at_the_fermi_level_per_eV_per_atom_of_its_element": {"Sc 3d": 0.28, "Ta 5d": 0.3, "Ru 4d": 0.35, "B 2p": 0.13}}, "structure": {"cell": {"a": 13.273, "b": 13.261, "c": 3.051}, "sites": [["Sc", "4i", 0, 0.1747, 0], ["Ta", "4e", 0.25, 0.25, 0], ["Ta", "4g", 0.3238, 0, 0], ["Ru", "2c", 0.5, 0, 0.5], ["Ru", "2d", 0, 0, 0.5], ["Ru", "8q", 0.1077, 0.3281, 0.5], ["Ru", "8q", 0.1816, 0.1031, 0.5], ["B", "4g", 0.1194, 0, 0], ["B", "4i", 0, 0.3769, 0]], "relaxed_in": "r²SCAN", "starting_structure": "a guess, made by putting other elements into another crystal's structure, and relaxing or resizing it with learned potentials"}, "ground_state": {"method": "r²SCAN", "program": "our DFT code", "energy_above_hull_meV_per_atom": 0, "magnetic_order": "none"}, "notes_on_the_results": {"notes": ["Within 1.5 eV of the Fermi level the density of states, per eV and atom and averaged over about 0.1 eV, is highest (1.20) at −1.35 eV. Within 1.5 eV of the Fermi level it is lowest (0.073) at +0.80 eV."]}, "run_times": {"this_property": ["Our DFT code, r²SCAN single point with density of states (20 atoms, 192 k-points, 1,029-point k-mesh for the density of states): 96 s on 16 vCPUs (Intel Xeon)."]}}